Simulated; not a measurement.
{"property": "segregation of a dopant, solute or vacancy to a planar fault", "host": "IrAl", "host_structure": "B2", "fault": "antiphase boundary on (1 1 0), with a shift of 1/2[1 -1 1]", "guest": "Sc on a site of Ir", "series": ["Guests on sites of Ir at the antiphase boundary on (1 1 0), with a shift of 1/2[1 -1 1] in B2 IrAl"], "definition": "A segregation energy is that of the cell with the guest at a site, less that with it at the reference, 11.7 Å from the fault's middle. A negative one means that the fault binds the guest. As the clean fault relaxed, its two sides moved 0.7 Å sideways from the ideal structure's.", "method": "r²SCAN, with plane waves and PAW, in a fixed periodic cell of 132 sites, in which the faults lie 23 Å apart and the guest 8.5 Å from its images. The learned potential PET-MAD, which knows no charge, relaxed 15 starts, with the guest or its neighbours pushed off each site. r²SCAN relaxed every atom, from each ideal site, keeping each start's symmetry. The plane waves faded out smoothly about a cutoff of 570 eV, with Gaussian smearing of 0.2 eV, and energies are taken to zero width. It was relaxed on 3×3×1 k-points, and its energy is on 9×8×2. The DFT code's search for lower electronic states ran on each final structure, on the coarser mesh, and included magnetic ones. PBEsol and RPBE repeated the main sites as single points on r²SCAN's structures, at 330 and 330 eV. The structures were scaled by 0.999 for PBEsol and 1.013 for RPBE, which brings the pure host to that functional's own volume. There is no spin–orbit coupling, and no vibration or temperature. Neighbours are listed out to 3.16 Å, or to 1.22 times the nearest one's distance if that is more.", "known_errors": "These segregation energies haven't been checked against measurements. Wider or longer cells, or denser k-meshes, moved the energies of ten substitutional solutes in nonmagnetic elemental metals by 0.005 eV (5%) on average, and at most by 0.02. Larger cells weren't tried in compounds. A search with three times the starts and no symmetry changed one of 13 cases drawn at random, none of them an interstitial, by over 0.01 eV. That was Ni in TiN, by 0.06, which can leave its site in several directions. A metal's expansion is an estimate, corrected by the finer mesh's stress and a guessed stiffness, and can differ by 0.05 Å from its relaxed structure's.", "segregation_energy_on_the_site_nearest_the_fault's_middle_eV": {"r2SCAN": -1.193, "PBEsol": -1.101, "RPBE": -1.041}, "agreement": "The methods agree on the sign. They span 0.152, or 14% of their mean size.", "sites": [{"height_ang": 1.15, "segregation_energy_eV": {"r2SCAN": -1.193, "PBEsol": -1.101, "RPBE": -1.041}, "r2SCAN": {"without_the_guest": {"neighbours_ang": "2 Al at 2.535, 1 Al at 2.554, 2 Al at 2.563, 2 Al at 2.625, 1 Ir at 2.917, 4 Ir at 2.994, 1 Ir at 3.076", "bader_charge_e": -2.39}, "neighbours_ang": "2 Al at 2.717, 1 Al at 2.732, 2 Ir at 2.771, 2 Al at 2.779, 2 Al at 2.822, 2 Ir at 2.885, 1 Ir at 3.011, 1 Ir at 3.067", "move_off_the_site_ang": 0.22, "bader_charge_e": 1.48, "segregation_on_the_coarser_mesh_eV": -1.27}}, {"height_ang": 3.26, "segregation_energy_eV": {"r2SCAN": -0.314, "PBEsol": -0.284, "RPBE": -0.272}, "r2SCAN": {"without_the_guest": {"neighbours_ang": "2 Al at 2.547, 2 Al at 2.590, 2 Al at 2.597, 2 Al at 2.670, 1 Ir at 2.917, 1 Ir at 2.967, 3 Ir at 2.994, 1 Ir at 3.076", "bader_charge_e": -2.28}, "neighbours_ang": "1 Ir at 2.697, 2 Al at 2.702, 2 Al at 2.724, 2 Al at 2.734, 2 Al at 2.750, 1 Ir at 2.910, 1 Ir at 2.934, 1 Ir at 2.942, 1 Ir at 3.045, 1 Ir at 3.056", "move_off_the_site_ang": 0.15, "bader_charge_e": 1.44, "segregation_on_the_coarser_mesh_eV": -0.361}}, {"height_ang": 5.36, "segregation_energy_eV": {"r2SCAN": -0.125}, "r2SCAN": {"without_the_guest": {"neighbours_ang": "2 Al at 2.567, 4 Al at 2.593, 2 Al at 2.641, 1 Ir at 2.967, 1 Ir at 2.980, 4 Ir at 2.994", "bader_charge_e": -2.27}, "neighbours_ang": "2 Al at 2.699, 2 Al at 2.707, 2 Al at 2.716, 2 Al at 2.732, 1 Ir at 2.831, 1 Ir at 2.882, 2 Ir at 2.937, 2 Ir at 3.020", "move_off_the_site_ang": 0.09, "bader_charge_e": 1.43, "segregation_on_the_coarser_mesh_eV": -0.146}}, {"height_ang": 9.58, "segregation_energy_eV": {"r2SCAN": -0.005}, "r2SCAN": {"without_the_guest": {"neighbours_ang": "4 Al at 2.590, 2 Al at 2.593, 2 Al at 2.604, 2 Ir at 2.986, 4 Ir at 2.993", "bader_charge_e": -2.31}, "neighbours_ang": "4 Al at 2.698, 4 Al at 2.710, 2 Ir at 2.930, 2 Ir at 2.938, 2 Ir at 2.961", "move_off_the_site_ang": 0.02, "bader_charge_e": 1.42, "segregation_on_the_coarser_mesh_eV": -0.009}}, {"height_ang": 11.69, "role": "the reference", "stands_at_eV": 0.0, "r2SCAN": {"without_the_guest": {"neighbours_ang": "8 Al at 2.594, 2 Ir at 2.987, 4 Ir at 2.993", "bader_charge_e": -2.31}, "neighbours_ang": "4 Al at 2.698, 4 Al at 2.709, 2 Ir at 2.938, 4 Ir at 2.947", "move_off_the_site_ang": 0.0, "bader_charge_e": 1.42}}], "relaxation_volume_at_the_reference_from_the_cell's_pressure_r2SCAN_ang3": 8.1, "clean_fault_r2SCAN": {"energy_mJ_per_m2": 576, "expansion_along_the_normal_ang": 0.19, "volume_for_each_site_ang3": 13.52}, "perfect_crystal_r2SCAN": {"space_group": "Pm-3m (221)", "unstrained_cell_to_which_the_indices_refer": {"a_ang": 2.994, "b_ang": 2.994, "c_ang": 2.994, "alpha": 90.0, "beta": 90.0, "gamma": 90.0}, "bulk_modulus_at_fixed_shape_and_sites_GPa": 250}, "structures_r2SCAN": {"about": "The atoms are those nearest the guest, in Å from it, with z along the fault's normal.", "cell_ang": [[0.0, 8.467, 0.0], [-8.981, 0.0, 0.0], [-1.497, 0.723, 23.471]], "at_a_height_of_1.15_ang": ["Sc 0.000 0.000 0.000", "Al -1.635 -2.169 0.094", "Al 1.631 -2.171 0.092", "Al -0.008 1.309 -2.398", "Ir -1.501 -0.859 -2.164", "Ir 1.497 -0.867 -2.166", "Al 1.536 0.026 2.316", "Al -1.541 0.027 2.314", "Al 1.603 2.317 0.136", "Al -1.608 2.317 0.132", "Ir 2.872 0.119 0.213", "Ir -2.877 0.121 0.210", "Ir -0.002 -2.035 2.220", "Ir -0.003 2.095 2.240", "Al -0.006 -2.958 -2.103", "Al 2.974 1.242 -2.103", "Al -2.986 1.245 -2.104", "Ir -0.001 -4.119 0.183", "Ir 1.477 3.330 -2.221", "Ir -1.496 3.335 -2.222", "Ir 3.004 -2.097 2.315", "Ir -3.010 -2.096 2.315", "Al -0.005 -0.814 -4.262", "Ir 3.005 2.134 2.317", "Ir -3.010 2.134 2.317", "Ir -0.003 0.001 4.404", "Al 3.019 -3.003 -2.135", "Al -3.029 -3.001 -2.135"], "at_the_reference": ["Sc 0.000 0.000 0.000", "Al -1.561 2.201 0.000", "Al -1.561 -2.201 0.000", "Al 1.561 2.201 0.000", "Al 1.561 -2.201 0.000", "Al -1.558 -0.003 2.215", "Al -1.558 0.003 -2.216", "Al 1.558 -0.003 2.216", "Al 1.558 0.003 -2.215", "Ir 2.938 0.000 0.000", "Ir -2.938 0.000 0.000", "Ir 0.000 -2.083 -2.083", "Ir 0.000 2.083 2.083", "Ir 0.000 2.086 -2.083", "Ir 0.000 -2.086 2.083", "Ir 0.000 -4.234 0.000", "Ir 0.001 0.007 -4.246", "Ir -0.001 -0.007 4.246", "Ir -3.006 2.123 2.130", "Ir 3.006 -2.123 -2.130", "Ir 3.006 2.123 2.130", "Ir -3.006 -2.123 -2.130", "Ir -3.006 -2.129 2.130", "Ir 3.006 2.129 -2.130", "Ir -3.005 2.129 -2.130", "Ir 3.005 -2.129 2.130"]}, "run_times": ["r²SCAN relaxation of the perfect crystal, in the DFT code (2 atoms): 17 s on 8 vCPUs (AMD EPYC).", "a search of a boundary's structures on the learned potential PET-MAD (22 atoms): 32 s on 16 vCPUs (AMD EPYC).", "r²SCAN relaxation of a fault, with single points of it and of the perfect crystal, in the DFT code (22 atoms): 722 s on 16 vCPUs (AMD EPYC).", "a search of a guest's sites and forms on the learned potential PET-MAD (132 atoms): 38 s on 16 vCPUs (Intel Xeon).", "r²SCAN runs of the wide cell without a guest, in the DFT code, 2 runs (132 atoms): 192 to 1,190 s each on 16 vCPUs (AMD EPYC, Intel Xeon).", "r²SCAN relaxation and single point of a guest at one site, in the DFT code, 4 runs (132 atoms): 878 to 1,555 s each on 32 vCPUs (AMD EPYC, AMD EPYC 9755, Intel Xeon).", "r²SCAN relaxation and single point of a guest at one site, in the DFT code (132 atoms): 2,797 s on 16 vCPUs (Intel Xeon).", "PBEsol search for the perfect crystal's volume, in the DFT code (2 atoms): 5 s on 8 vCPUs (AMD EPYC).", "PBEsol single points on r²SCAN's structures, in the DFT code, 3 runs (132 atoms): 468 to 1,079 s each on 16 vCPUs (AMD EPYC 9755, Intel Xeon 6975P-C).", "RPBE search for the perfect crystal's volume, in the DFT code (2 atoms): 6 s on 8 vCPUs (AMD EPYC).", "RPBE single points on r²SCAN's structures, in the DFT code, 3 runs (132 atoms): 672 to 984 s each on 16 vCPUs (AMD EPYC 9755, Intel Xeon 6975P-C, Intel Xeon Platinum 8488C)."]}